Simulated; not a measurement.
{"material": "P-3m1 CaMg₂Bi₂(0001) on P-3m1 Ge₂Sb₂Te₅(0001)", "family": "junctions of semiconductors and insulators", "design": {"substrate": "Ge2Sb2Te5", "film": "CaMg2Bi2", "fit": 1}, "method": "One abrupt interface between two stoichiometric slabs in vacuum, at 0 K, with the film strained to the substrate. Indices are on the axes of each space group's standard setting. Each crystal was relaxed beforehand in r²SCAN+rVV10 in VASP. The learned potential PET-MAD ranked its faces and endings, and with D3 chose the arrangement, and but for magnetic metals and some other magnets set the film's thinning and inner displacements and each slab's far face, which DFT holds as they are. r²SCAN+rVV10 in our DFT code (PAW, 480 eV, dipole correction) relaxed up to 6 Å on each side of the interface, and the same atoms of each slab alone, for up to three pairs of endings. The values are those of the pair with the highest work of separation less the cost of its two cuts, which is the potential's less what the bare slabs gain in DFT. Band edges are those of the unstrained bulk crystals in HSE06, plus any spin–orbit shift, lined up by the atoms' potentials in each slab's middle, and followed to the interface along any field there. The spin–orbit shifts of Ge₂Sb₂Te₅ and CaMg₂Bi₂ are HSE06's own, on that build. They're how far the whole zone's edges move, against the mean potential, when the coupling is turned on.", "check_against_measurements": {"summary": "The valence offsets were compared with published measurements on 103 pairs, whatever face was measured, and the conduction offsets on 40, many of them derived from measured gaps. They were 0.91 and 0.93 eV off (root mean square). Half of the valence offsets were within 0.38 eV, but 19 missed by over 1 eV, and the worst by 3.9 eV. Sorted afterwards, those with a face that is said to be made neutral by a partly filled plane, or with a warning of a field, did no better than predicting no change, and those with a gap of over 6 eV were about 1.2 eV off. The work and the dipole are unchecked. About a fifth of the library was added after this comparison: most of its magnets, ordered alloys and semimetals, every crystal of over 24 atoms, and those with Pr, Nd or a noble gas.", "properties": {"valence offset": {"bar": "missed, with a mean error in a change of 0.92 eV, against a bar of 0.35 and 1.76 for predicting no change", "least_change_taken_as_resolved": "0.95 eV"}, "conduction offset": {"bar": "missed, with a mean error in a change of 0.70 eV, against a bar of 0.35 and 1.42 for predicting no change", "least_change_taken_as_resolved": "0.95 eV"}}}, "warnings": ["Ge₂Sb₂Te₅ is a small ordered cell, which stands for a crystal whose mixed atoms are usually disordered. Its gap and band edges may differ from a random one's by a few tenths of an eV.", "Nothing tests how far the two crystals would react in time, or whether this interface could be grown. Other faces, endings or oxygen contents can give very different values."], "caution": "Some of these results are doubtful; see the notes after them.", "substrate": {"formula": "Ge2Sb2Te5", "space_group": "P-3m1", "lattice_lengths_A": [4.243, 4.243, 17.33], "face": "(0001)", "cells_in_the_ending": 1, "outer_planes_before_relaxing": "Te, Sb at 1.7 Å", "on_the_relaxed_bare_face": "each element's outermost atom lies at a depth of 0.0 Å for Te, 1.7 Å for Sb and 5.4 Å for Ge", "hse06_gap_eV": 0.3, "r2scan_rvv10_gap_without_spin_orbit_coupling_eV": 0.37, "spin_orbit_coupling_included": true, "bare_ionisation_energy_eV": 4.67, "bare_electron_affinity_eV": 4.36}, "film": {"formula": "CaMg2Bi2", "space_group": "P-3m1", "lattice_lengths_A": [4.734, 4.734, 7.651], "face": "(0001)", "cells_in_the_ending": 1, "outer_planes_before_relaxing": "Mg, Bi at 1.0 Å, Ca at 2.8 Å", "on_the_relaxed_bare_face": "each element's outermost atom lies at a depth of 0.0 Å for Mg, 0.5 Å for Bi and 2.5 Å for Ca", "note": "The lattice lengths are the unstrained crystal's, and the bare levels the strained film's.", "hse06_gap_eV": 0.5, "r2scan_rvv10_gap_without_spin_orbit_coupling_eV": 1.05, "spin_orbit_coupling_included": true, "bare_ionisation_energy_eV": 3.58, "bare_electron_affinity_eV": 3.08}, "fit": "3 cells of CaMg₂Bi₂(0001) on 4 of Ge₂Sb₂Te₅(0001), with [01-10] along [11-20], in 62.4 Å² and 117 atoms; the film is strained by +3.5% and +3.5% in the plane and −2.2% along its normal", "values": {"valence_offset_eV": null, "conduction_offset_eV": null, "work_of_separation_J_per_m2": 0.43, "shortest_distance_across_A": 3.0, "interface_dipole_eV": null, "alignment": null}, "standard_errors": {"valence_offset_eV": null, "conduction_offset_eV": null, "interface_dipole_eV": null}, "definitions": {"valence_offset_eV": "The film's valence edge less the substrate's.", "conduction_offset_eV": "The film's conduction edge less the substrate's.", "work_of_separation_J_per_m2": "The energy to part the interface into two relaxed slabs, with the film still strained.", "shortest_distance_across_A": "The shortest distance between an atom of the substrate and one of the film.", "interface_dipole_eV": "How far joining raises the film's levels against the substrate's, from where a common vacuum level puts them.", "standard_errors": "Rough allowances for tied endings, a field in a slab, charge in r²SCAN's bands or a semimetal's gap on the k-mesh. They aren't statistical, and leave out the method's own error."}, "search": ["the learned potential PET-MAD, with D3's dispersion, relaxed 32 placings, and has a work of separation of 0.51 J/m² for this one", "Ge₂Sb₂Te₅ ends, before relaxing and in one cell of its face, in Te, Sb at 1.7 Å", "CaMg₂Bi₂ ends, before relaxing and in one cell of its face, in Mg, Bi at 1.0 Å, Ca at 2.8 Å"], "other_endings": [], "bonding": "shortest distance across 3.00 Å (Mg–Te, the film's atom first); contacts within 1.17 times their covalent radii and 0.7 Å of both atoms' shortest: Mg–Te 4.8 per nm² at 3.00 Å", "structure": {"cell_A": [[8.487, 0.0, 0.0], [-4.243, 7.35, 0.0], [0.0, 0.0, 69.12]], "symbols": "Te Sb Te Ge Te Ge Te Sb Te Te Sb Te Ge Te Ge Te Sb Te Te Sb Te Ge Te Ge Te Sb Te Te Sb Te Ge Te Ge Te Sb Te Te Sb Te Ge Te Ge Te Sb Te Te Sb Te Ge Te Ge Te Sb Te Te Sb Te Ge Te Ge Te Sb Te Te Sb Te Ge Te Ge Te Sb Te Mg Bi Ca Bi Mg Mg Bi Ca Bi Mg Mg Bi Ca Bi Mg Mg Bi Ca Bi Mg Mg Bi Ca Bi Mg Mg Bi Ca Bi Mg Mg Bi Ca Bi Mg Mg Bi Ca Bi Mg Mg Bi Ca Bi Mg", "substrate_atoms": 72, "positions_from_the_learned_potential_A": [[2.12, 1.23, 7.45], [0.01, 0.0, 9.16], [0.0, 2.45, 11.17], [2.12, 1.22, 12.83], [0.0, 0.0, 14.55], [0.0, 2.45, 16.27], [2.12, 1.22, 17.93], [0.0, 0.0, 19.96], [0.0, 2.45, 21.66], [2.12, 1.22, 24.77], [0.0, 0.0, 26.48], [0.0, 2.45, 28.5], [2.12, 1.22, 30.16], [0.0, 0.0, 31.88], [0.0, 2.45, 33.6], [2.15, 1.27, 35.32], [8.38, 0.04, 37.25], [-0.0, 2.45, 39.02], [0.0, 4.9, 7.45], [-2.12, 3.68, 9.16], [-2.12, 6.13, 11.17], [0.0, 4.9, 12.83], [-2.12, 3.67, 14.55], [-2.12, 6.12, 16.27], [0.0, 4.9, 17.93], [-2.12, 3.67, 19.96], [-2.12, 6.12, 21.66], [0.0, 4.9, 24.77], [-2.12, 3.67, 26.48], [-2.12, 6.12, 28.5], [0.0, 4.9, 30.16], [-2.12, 3.67, 31.88], [-2.12, 6.12, 33.6], [-0.06, 4.91, 35.31], [-2.04, 3.73, 37.26], [-2.09, 6.04, 39.03], [6.37, 1.23, 7.45], [4.25, 0.0, 9.16], [4.25, 2.45, 11.17], [6.36, 1.22, 12.83], [4.24, 0.0, 14.55], [4.24, 2.45, 16.27], [6.36, 1.22, 17.93], [4.24, 0.0, 19.96], [4.24, 2.45, 21.66], [6.36, 1.22, 24.77], [4.24, 0.0, 26.48], [4.24, 2.45, 28.5], [6.36, 1.22, 30.16], [4.24, 0.0, 31.88], [4.24, 2.45, 33.6], [6.38, 1.18, 35.31], [-0.0, 7.35, 37.32], [4.14, 2.46, 39.03], [4.25, 4.9, 7.45], [2.13, 3.68, 9.16], [2.12, 6.13, 11.17], [4.24, 4.9, 12.83], [2.12, 3.67, 14.55], [2.12, 6.12, 16.27], [4.24, 4.9, 17.93], [2.12, 3.67, 19.96], [2.12, 6.12, 21.66], [4.24, 4.9, 24.77], [2.12, 3.67, 26.48], [2.12, 6.12, 28.5], [4.24, 4.9, 30.16], [2.12, 3.67, 31.88], [2.12, 6.12, 33.6], [4.24, 4.9, 35.29], [2.13, 3.58, 37.25], [2.17, 6.21, 39.04], [5.66, 2.46, 61.67], [7.08, 0.01, 61.18], [0.01, 2.46, 59.27], [5.67, 2.46, 57.48], [7.08, 0.01, 56.54], [5.67, 2.46, 54.53], [7.08, 0.01, 53.59], [0.01, 2.46, 51.8], [5.67, 2.46, 49.99], [7.08, 0.01, 49.06], [5.67, 2.46, 47.05], [7.08, 0.01, 46.13], [0.01, 2.46, 44.32], [5.7, 2.46, 42.58], [7.07, 0.01, 41.66], [1.42, 4.91, 61.67], [2.83, 2.46, 61.18], [4.25, 4.91, 59.27], [1.42, 4.91, 57.48], [2.84, 2.46, 56.54], [1.42, 4.91, 54.53], [2.84, 2.46, 53.59], [4.25, 4.91, 51.8], [1.42, 4.91, 49.99], [2.84, 2.46, 49.06], [1.42, 4.91, 47.05], [2.84, 2.46, 46.13], [4.25, 4.91, 44.28], [1.41, 4.88, 42.58], [2.85, 2.45, 41.67], [1.42, 0.01, 61.67], [-1.41, 4.91, 61.18], [4.25, 0.01, 59.27], [1.42, 0.01, 57.48], [-1.41, 4.91, 56.54], [1.42, 0.01, 54.53], [-1.41, 4.91, 53.59], [4.25, 0.01, 51.8], [1.42, 0.01, 49.99], [-1.41, 4.91, 49.06], [1.42, 0.01, 47.05], [-1.41, 4.92, 46.13], [4.25, 0.01, 44.28], [1.41, 0.04, 42.58], [-1.4, 4.92, 41.66]], "relaxed_positions_A": [[2.12, 1.23, 7.45], [0.01, 0.0, 9.16], [0.0, 2.45, 11.17], [2.12, 1.22, 12.83], [0.0, 0.0, 14.55], [0.0, 2.45, 16.27], [2.12, 1.22, 17.93], [0.0, 0.0, 19.96], [0.0, 2.45, 21.66], [2.12, 1.22, 24.77], [0.0, 0.0, 26.48], [0.0, 2.45, 28.5], [2.12, 1.22, 30.16], [0.0, 0.0, 31.88], [0.0, 2.45, 33.6], [2.16, 1.25, 35.29], [8.36, 0.04, 37.25], [0.01, 2.43, 39.01], [0.0, 4.9, 7.45], [-2.12, 3.68, 9.16], [-2.12, 6.13, 11.17], [0.0, 4.9, 12.83], [-2.12, 3.67, 14.55], [-2.12, 6.12, 16.27], [0.0, 4.9, 17.93], [-2.12, 3.67, 19.96], [-2.12, 6.12, 21.66], [0.0, 4.9, 24.77], [-2.12, 3.67, 26.48], [-2.12, 6.12, 28.5], [0.0, 4.9, 30.16], [-2.12, 3.67, 31.88], [-2.12, 6.12, 33.6], [-0.02, 4.9, 35.29], [-2.05, 3.76, 37.25], [-2.09, 6.06, 39.05], [6.37, 1.23, 7.45], [4.25, 0.0, 9.16], [4.25, 2.45, 11.17], [6.36, 1.22, 12.83], [4.24, 0.0, 14.55], [4.24, 2.45, 16.27], [6.36, 1.22, 17.93], [4.24, 0.0, 19.96], [4.24, 2.45, 21.66], [6.36, 1.22, 24.77], [4.24, 0.0, 26.48], [4.24, 2.45, 28.5], [6.36, 1.22, 30.16], [4.24, 0.0, 31.88], [4.24, 2.45, 33.6], [6.38, 1.18, 35.28], [-0.02, 7.36, 37.35], [4.21, 2.45, 39.06], [4.25, 4.9, 7.45], [2.13, 3.68, 9.16], [2.12, 6.13, 11.17], [4.24, 4.9, 12.83], [2.12, 3.67, 14.55], [2.12, 6.12, 16.27], [4.24, 4.9, 17.93], [2.12, 3.67, 19.96], [2.12, 6.12, 21.66], [4.24, 4.9, 24.77], [2.12, 3.67, 26.48], [2.12, 6.12, 28.5], [4.24, 4.9, 30.16], [2.12, 3.67, 31.88], [2.12, 6.12, 33.6], [4.26, 4.89, 35.26], [2.14, 3.57, 37.28], [2.17, 6.17, 39.06], [5.66, 2.46, 61.7], [7.08, 0.01, 61.22], [0.01, 2.46, 59.3], [5.67, 2.46, 57.51], [7.08, 0.01, 56.57], [5.67, 2.46, 54.57], [7.08, 0.01, 53.63], [0.01, 2.46, 51.83], [5.67, 2.46, 50.03], [7.08, 0.01, 49.09], [5.67, 2.46, 47.09], [7.08, 0.01, 46.14], [0.01, 2.46, 44.38], [5.7, 2.47, 42.52], [7.07, 0.01, 41.73], [1.42, 4.91, 61.7], [2.84, 2.46, 61.22], [4.26, 4.91, 59.3], [1.42, 4.91, 57.51], [2.84, 2.46, 56.57], [1.43, 4.91, 54.57], [2.84, 2.46, 53.63], [4.25, 4.91, 51.83], [1.42, 4.91, 50.03], [2.84, 2.46, 49.09], [1.43, 4.91, 47.09], [2.84, 2.46, 46.14], [4.25, 4.91, 44.34], [1.41, 4.88, 42.52], [2.84, 2.45, 41.73], [1.42, 0.01, 61.7], [-1.41, 4.91, 61.22], [4.26, 0.01, 59.3], [1.42, 0.01, 57.51], [-1.4, 4.91, 56.57], [1.43, 0.01, 54.57], [-1.4, 4.91, 53.63], [4.25, 0.01, 51.83], [1.42, 0.01, 50.03], [-1.4, 4.91, 49.09], [1.43, 0.01, 47.09], [-1.41, 4.91, 46.14], [4.25, 0.01, 44.34], [1.41, 0.04, 42.52], [-1.4, 4.92, 41.73]], "largest_force_eV_per_A": 0.019}, "notes_on_the_results": {"warnings": ["Spin–orbit coupling may close or invert Ge₂Sb₂Te₅'s gap, so its edges may be out by a few tenths of an eV.", "The comparison with measurements had no search of the whole zone, and took every spin–orbit shift from r²SCAN, so it doesn't test how the edges of Ge₂Sb₂Te₅ and CaMg₂Bi₂ are found here."], "why_null": "Values of valence_offset_eV, conduction_offset_eV, interface_dipole_eV and alignment that aren't known to be sound are left out."}, "run_times": ["structure search with the learned potential PET-MAD and D3 (117 atoms): 95 s on 16 vCPUs (AMD EPYC).", "r²SCAN+rVV10 potentials and edges of a bulk crystal in our DFT code, 2 runs (5 to 9 atoms): 5 to 9 s each on 16 vCPUs (AMD EPYC).", "HSE06 band edges of a bulk crystal in our DFT code, 2 runs (5 to 9 atoms): 15 to 17 s each on 16 vCPUs (AMD EPYC).", "r²SCAN+rVV10 relaxation of a slab in our DFT code, 3 runs (45 to 117 atoms): 36 to 307 s each on 16 vCPUs (AMD EPYC, Intel Xeon).", "r²SCAN+rVV10 single point of a slab in our DFT code, 3 runs (45 to 117 atoms): 26 to 281 s each on 16 vCPUs (AMD EPYC).", "HSE06 band edges of Ge₂Sb₂Te₅, at listed points and over the zone, in our DFT code (9 atoms): 21 s on 16 vCPUs (Intel Xeon).", "HSE06 band edges of Ge₂Sb₂Te₅ over the zone, without and with spin–orbit coupling, each started from r²SCAN, in our DFT code (9 atoms): 351 s on 16 vCPUs (Intel Xeon).", "HSE06 band edges of CaMg₂Bi₂, at listed points and over the zone, in our DFT code (5 atoms): 13 s on 16 vCPUs (AMD EPYC).", "HSE06 band edges of CaMg₂Bi₂ over the zone, without and with spin–orbit coupling, each started from r²SCAN, in our DFT code (5 atoms): 109 s on 16 vCPUs (Intel Xeon)."]}